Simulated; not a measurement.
{"material": "I4/mmm Ca₄P₂O(001) on Fm-3m PbS(100)", "family": "junctions of semiconductors and insulators", "design": {"substrate": "PbS", "film": "Ca4P2O", "fit": 1}, "method": "One abrupt interface between two stoichiometric slabs in vacuum, at 0 K, with the film strained to the substrate. Indices are on the axes of each space group's standard setting. Each crystal was relaxed beforehand in r²SCAN+rVV10 in VASP. The learned potential PET-MAD ranked its faces and endings, and with D3 chose the arrangement, and but for magnetic metals and some other magnets set the film's thinning and inner displacements and each slab's far face, which DFT holds as they are. r²SCAN+rVV10 in our DFT code (PAW, 480 eV, dipole correction) relaxed up to 6 Å on each side of the interface, and the same atoms of each slab alone, for up to three pairs of endings. The values are those of the pair with the highest work of separation less the cost of its two cuts, which is the potential's less what the bare slabs gain in DFT. Band edges are those of the unstrained bulk crystals in HSE06, plus any spin–orbit shift, lined up by the atoms' potentials in each slab's middle, and followed to the interface along any field there. The spin–orbit shifts of PbS are HSE06's own, on that build. They're how far the whole zone's edges move, against the mean potential, when the coupling is turned on.", "check_against_measurements": {"summary": "The valence offsets were compared with published measurements on 103 pairs, whatever face was measured, and the conduction offsets on 40, many of them derived from measured gaps. They were 0.91 and 0.93 eV off (root mean square). Half of the valence offsets were within 0.38 eV, but 19 missed by over 1 eV, and the worst by 3.9 eV. Sorted afterwards, those with a face that is said to be made neutral by a partly filled plane, or with a warning of a field, did no better than predicting no change, and those with a gap of over 6 eV were about 1.2 eV off. The work and the dipole are unchecked. About a fifth of the library was added after this comparison: most of its magnets, ordered alloys and semimetals, every crystal of over 24 atoms, and those with Pr, Nd or a noble gas.", "properties": {"valence offset": {"bar": "missed, with a mean error in a change of 0.92 eV, against a bar of 0.35 and 1.76 for predicting no change", "least_change_taken_as_resolved": "0.95 eV"}, "conduction offset": {"bar": "missed, with a mean error in a change of 0.70 eV, against a bar of 0.35 and 1.42 for predicting no change", "least_change_taken_as_resolved": "0.95 eV"}}}, "known_limit": "Our DFT code often warns that a k-mesh, which is shifted off Γ, lacks the crystal's symmetry. For 107 bulk crystals with that warning, the HSE06 gaps were within 0.1 eV of VASP's. Its effect on the slabs is untested.", "warnings": ["Nothing tests how far the two crystals would react in time, or whether this interface could be grown. Other faces, endings or oxygen contents can give very different values."], "caution": "Some of these results are doubtful; see the notes after them.", "substrate": {"formula": "PbS", "space_group": "Fm-3m", "lattice_lengths_A": [5.944, 5.944, 5.944], "face": "(100)", "cells_in_the_ending": 1, "outer_planes_before_relaxing": "PbS, PbS at 3.0 Å", "on_the_relaxed_bare_face": "each element's outermost atom lies at a depth of 0.0 Å for Pb and 0.0 Å for S", "hse06_gap_eV": 0.3, "r2scan_rvv10_gap_without_spin_orbit_coupling_eV": 0.59, "spin_orbit_coupling_included": true, "bare_ionisation_energy_eV": 4.41, "bare_electron_affinity_eV": 4.1}, "film": {"formula": "Ca4P2O", "space_group": "I4/mmm", "lattice_lengths_A": [4.483, 4.483, 15.008], "face": "(001)", "cells_in_the_ending": 1, "outer_planes_before_relaxing": "Ca, P at 0.6 Å, Ca₂O at 2.6 Å", "on_the_relaxed_bare_face": "each element's outermost atom lies at a depth of 0.0 Å for Ca, 0.4 Å for P and 2.4 Å for O", "note": "The lattice lengths are the unstrained crystal's, and the bare levels the strained film's.", "hse06_gap_eV": 2.04, "r2scan_rvv10_gap_without_spin_orbit_coupling_eV": 1.58, "spin_orbit_coupling_included": false, "bare_ionisation_energy_eV": 4.29, "bare_electron_affinity_eV": 2.26}, "fit": "4 cells of Ca₄P₂O(001) on 5 of PbS(100), with [100] along [01-3], in 88.3 Å² and 164 atoms; the film is strained by +4.8% and +4.8% in the plane and −2.1% along its normal", "values": {"valence_offset_eV": -0.74, "conduction_offset_eV": 0.99, "work_of_separation_J_per_m2": 0.84, "shortest_distance_across_A": 2.71, "interface_dipole_eV": -0.86, "alignment": "straddling (type I), with the lower conduction edge in PbS and the higher valence edge in PbS"}, "standard_errors": {}, "definitions": {"valence_offset_eV": "The film's valence edge less the substrate's.", "conduction_offset_eV": "The film's conduction edge less the substrate's.", "work_of_separation_J_per_m2": "The energy to part the interface into two relaxed slabs, with the film still strained.", "shortest_distance_across_A": "The shortest distance between an atom of the substrate and one of the film.", "interface_dipole_eV": "How far joining raises the film's levels against the substrate's, from where a common vacuum level puts them."}, "search": ["the learned potential PET-MAD, with D3's dispersion, relaxed 32 placings, and has a work of separation of 0.89 J/m² for this one", "PbS ends, before relaxing and in one cell of its face, in PbS, PbS at 3.0 Å", "Ca₄P₂O ends, before relaxing and in one cell of its face, in Ca, P at 0.6 Å, Ca₂O at 2.6 Å"], "other_endings": [], "bonding": "shortest distance across 2.71 Å (Ca–S, the film's atom first); contacts within 1.17 times their covalent radii and 0.7 Å of both atoms' shortest: Ca–S 6.8 per nm² at 2.71–3.08 Å, P–Pb 3.4 per nm² at 2.83–2.92 Å, Ca–Pb 5.7 per nm² at 3.12–3.43 Å", "structure": {"cell_A": [[4.203, 8.407, 0.0], [-8.407, 4.203, 0.0], [0.0, 0.0, 56.0]], "symbols": "Pb S Pb S Pb S Pb S Pb S Pb S Pb S Pb S Pb S Pb S Pb S Pb S Pb S Pb S Pb S Pb S Pb S Pb S Pb S Pb S Pb S Pb S Pb S Pb S Pb S Pb S Pb S Pb S Pb S Pb S Pb S Pb S Pb S Pb S Pb S Pb S Pb S Pb S Pb S Pb S Ca P Ca Ca O P Ca Ca P Ca Ca O P Ca Ca P Ca Ca O P Ca Ca P Ca Ca O P Ca Ca P Ca Ca O P Ca Ca P Ca Ca O P Ca Ca P Ca Ca O P Ca Ca P Ca Ca O P Ca Ca P Ca Ca O P Ca Ca P Ca Ca O P Ca Ca P Ca Ca O P Ca Ca P Ca Ca O P Ca", "substrate_atoms": 80, "positions_from_the_learned_potential_A": [[-2.1, 6.31, 6.52], [-4.2, 4.21, 6.57], [-4.2, 4.2, 9.34], [-2.1, 6.3, 9.3], [-2.1, 6.3, 12.45], [-4.2, 4.2, 12.45], [-4.2, 4.2, 15.42], [-2.1, 6.3, 15.42], [-2.1, 6.3, 18.4], [-4.2, 4.2, 18.4], [-4.2, 4.2, 21.37], [-2.1, 6.3, 21.37], [-1.96, 6.25, 24.38], [-4.18, 4.23, 24.31], [-3.73, 4.49, 27.54], [-1.9, 6.43, 27.37], [-2.1, 10.51, 6.52], [-4.2, 8.41, 6.57], [-4.2, 8.4, 9.34], [-2.1, 10.51, 9.3], [-2.1, 10.51, 12.45], [-4.2, 8.41, 12.45], [-4.2, 8.41, 15.42], [-2.1, 10.51, 15.42], [-2.1, 10.51, 18.4], [-4.2, 8.41, 18.4], [-4.2, 8.41, 21.37], [-2.1, 10.51, 21.37], [-2.05, 10.67, 24.29], [-4.18, 8.43, 24.42], [-4.09, 8.59, 26.96], [-2.33, 10.77, 27.21], [-6.3, 6.31, 6.52], [-8.4, 4.21, 6.57], [-4.2, 12.61, 9.34], [-6.3, 6.3, 9.3], [-6.3, 6.3, 12.45], [0.0, 0.0, 12.45], [0.0, 0.0, 15.42], [-6.3, 6.3, 15.42], [-6.3, 6.3, 18.4], [0.0, 0.0, 18.4], [0.0, 0.0, 21.37], [-6.3, 6.3, 21.37], [-6.34, 6.17, 24.37], [-0.01, 0.02, 24.3], [3.46, 7.98, 27.75], [-6.06, 6.07, 27.54], [2.11, 6.31, 6.52], [0.01, 4.21, 6.57], [0.0, 4.2, 9.34], [2.11, 6.3, 9.3], [2.1, 6.3, 12.45], [0.0, 4.2, 12.45], [0.0, 4.2, 15.42], [2.1, 6.3, 15.42], [2.1, 6.3, 18.4], [0.0, 4.2, 18.4], [0.0, 4.2, 21.37], [2.1, 6.3, 21.37], [1.94, 6.33, 24.35], [0.01, 4.18, 24.28], [0.22, 3.52, 27.59], [1.82, 5.95, 27.28], [-2.1, 2.1, 6.52], [0.01, 8.41, 6.57], [0.0, 8.4, 9.34], [-2.1, 2.1, 9.3], [-2.1, 2.1, 12.45], [0.0, 8.41, 12.45], [0.0, 8.41, 15.42], [-2.1, 2.1, 15.42], [-2.1, 2.1, 18.4], [0.0, 8.41, 18.4], [0.0, 8.41, 21.37], [-2.1, 2.1, 21.37], [-2.11, 2.06, 24.28], [-0.01, 8.43, 24.31], [-0.46, 8.91, 27.62], [-2.19, 1.97, 27.38], [-4.51, 8.22, 49.48], [-1.36, 9.26, 49.04], [-2.41, 7.16, 47.05], [-3.46, 10.31, 47.05], [-4.51, 8.21, 47.09], [-1.36, 9.26, 45.06], [-2.41, 1.91, 44.49], [-1.36, 9.26, 42.22], [-4.51, 8.21, 41.65], [-3.46, 10.32, 39.68], [-2.41, 7.16, 39.68], [-1.36, 9.27, 39.68], [-4.51, 8.21, 37.71], [-1.36, 9.27, 37.14], [-4.51, 8.21, 34.87], [-1.36, 9.26, 34.31], [-2.37, 7.21, 32.23], [-3.5, 10.31, 32.2], [-4.55, 8.16, 32.2], [-1.1, 9.25, 30.4], [-2.4, 1.96, 30.08], [-6.61, 4.02, 49.48], [-3.46, 5.05, 49.04], [-4.51, 2.96, 47.05], [-5.56, 6.11, 47.05], [-6.61, 4.01, 47.09], [-3.46, 5.06, 45.06], [-0.31, 6.11, 44.49], [-3.46, 5.06, 42.22], [-6.61, 4.01, 41.65], [-5.56, 6.11, 39.68], [-4.51, 2.96, 39.68], [-3.46, 5.06, 39.68], [-6.61, 4.01, 37.71], [-3.46, 5.06, 37.14], [-6.61, 4.01, 34.87], [-3.46, 5.06, 34.31], [-4.55, 2.91, 32.43], [-5.54, 6.04, 32.48], [-6.62, 3.98, 32.39], [-3.65, 4.93, 30.43], [-0.04, 6.26, 29.64], [-0.31, 6.12, 49.48], [2.84, 7.16, 49.04], [1.79, 5.06, 47.05], [0.74, 8.21, 47.05], [-0.31, 6.11, 47.09], [2.84, 7.16, 45.06], [-6.61, 4.01, 44.49], [2.84, 7.16, 42.22], [-0.31, 6.11, 41.65], [0.74, 8.21, 39.68], [1.79, 5.06, 39.68], [2.84, 7.16, 39.68], [-0.31, 6.11, 37.71], [2.84, 7.16, 37.14], [-0.31, 6.11, 34.87], [2.85, 7.16, 34.31], [1.78, 5.06, 32.34], [0.79, 8.21, 32.42], [-0.3, 6.15, 32.38], [2.88, 7.42, 30.43], [-6.39, 3.94, 29.67], [-2.41, 1.92, 49.48], [0.74, 2.95, 49.04], [-0.31, 0.86, 47.05], [-1.36, 4.01, 47.05], [-2.41, 1.91, 47.09], [0.74, 2.96, 45.06], [-4.51, 8.21, 44.49], [0.74, 2.96, 42.22], [-2.41, 1.91, 41.65], [-1.36, 4.01, 39.68], [-0.31, 0.86, 39.68], [0.74, 2.96, 39.68], [-2.41, 1.91, 37.71], [0.74, 2.96, 37.14], [-2.41, 1.91, 34.87], [0.74, 2.96, 34.31], [-0.26, 0.9, 32.38], [-1.39, 4.09, 32.38], [-2.39, 1.95, 32.46], [0.58, 3.17, 30.42], [-4.96, 7.55, 29.76]], "relaxed_positions_A": [[-2.1, 6.31, 6.52], [-4.2, 4.21, 6.57], [-4.2, 4.2, 9.34], [-2.1, 6.3, 9.3], [-2.1, 6.3, 12.45], [-4.2, 4.2, 12.45], [-4.2, 4.2, 15.42], [-2.1, 6.3, 15.42], [-2.1, 6.3, 18.4], [-4.2, 4.2, 18.4], [-4.2, 4.2, 21.37], [-2.1, 6.3, 21.37], [-1.95, 6.26, 24.36], [-4.17, 4.24, 24.33], [-3.74, 4.49, 27.5], [-1.88, 6.39, 27.37], [-2.1, 10.51, 6.52], [-4.2, 8.41, 6.57], [-4.2, 8.4, 9.34], [-2.1, 10.51, 9.3], [-2.1, 10.51, 12.45], [-4.2, 8.41, 12.45], [-4.2, 8.41, 15.42], [-2.1, 10.51, 15.42], [-2.1, 10.51, 18.4], [-4.2, 8.41, 18.4], [-4.2, 8.41, 21.37], [-2.1, 10.51, 21.37], [-2.05, 10.67, 24.27], [-4.18, 8.43, 24.39], [-4.09, 8.56, 26.95], [-2.32, 10.79, 27.2], [-6.3, 6.31, 6.52], [-8.4, 4.21, 6.57], [-4.2, 12.61, 9.34], [-6.3, 6.3, 9.3], [-6.3, 6.3, 12.45], [0.0, 0.0, 12.45], [0.0, 0.0, 15.42], [-6.3, 6.3, 15.42], [-6.3, 6.3, 18.4], [0.0, 0.0, 18.4], [0.0, 0.0, 21.37], [-6.3, 6.3, 21.37], [-6.33, 6.18, 24.35], [-0.02, 0.02, 24.32], [3.46, 7.97, 27.74], [-6.04, 6.1, 27.52], [2.11, 6.31, 6.52], [0.01, 4.21, 6.57], [0.0, 4.2, 9.34], [2.11, 6.3, 9.3], [2.1, 6.3, 12.45], [0.0, 4.2, 12.45], [0.0, 4.2, 15.42], [2.1, 6.3, 15.42], [2.1, 6.3, 18.4], [0.0, 4.2, 18.4], [0.0, 4.2, 21.37], [2.1, 6.3, 21.37], [1.96, 6.34, 24.33], [0.01, 4.17, 24.3], [0.2, 3.52, 27.55], [1.84, 5.92, 27.27], [-2.1, 2.1, 6.52], [0.01, 8.41, 6.57], [0.0, 8.4, 9.34], [-2.1, 2.1, 9.3], [-2.1, 2.1, 12.45], [0.0, 8.41, 12.45], [0.0, 8.41, 15.42], [-2.1, 2.1, 15.42], [-2.1, 2.1, 18.4], [0.0, 8.41, 18.4], [0.0, 8.41, 21.37], [-2.1, 2.1, 21.37], [-2.1, 2.07, 24.27], [-0.01, 8.43, 24.33], [-0.47, 8.91, 27.59], [-2.2, 1.96, 27.38], [-4.52, 8.23, 49.51], [-1.37, 9.26, 49.07], [-2.42, 7.16, 47.08], [-3.47, 10.32, 47.08], [-4.52, 8.22, 47.13], [-1.37, 9.26, 45.09], [-2.42, 1.91, 44.52], [-1.37, 9.27, 42.25], [-4.52, 8.22, 41.69], [-3.47, 10.32, 39.72], [-2.42, 7.17, 39.72], [-1.37, 9.27, 39.71], [-4.52, 8.21, 37.74], [-1.37, 9.27, 37.18], [-4.52, 8.22, 34.91], [-1.36, 9.27, 34.34], [-2.38, 7.22, 32.23], [-3.52, 10.32, 32.23], [-4.55, 8.17, 32.25], [-1.1, 9.27, 30.42], [-2.42, 1.96, 30.08], [-6.62, 4.02, 49.51], [-3.47, 5.06, 49.07], [-4.52, 2.96, 47.08], [-5.57, 6.11, 47.08], [-6.62, 4.01, 47.13], [-3.47, 5.06, 45.09], [-0.31, 6.12, 44.52], [-3.47, 5.06, 42.25], [-6.62, 4.01, 41.69], [-5.57, 6.11, 39.72], [-4.52, 2.96, 39.72], [-3.47, 5.07, 39.71], [-6.62, 4.01, 37.74], [-3.47, 5.07, 37.18], [-6.62, 4.01, 34.91], [-3.47, 5.06, 34.34], [-4.55, 2.91, 32.46], [-5.54, 6.04, 32.5], [-6.63, 3.99, 32.47], [-3.66, 4.93, 30.45], [0.05, 6.28, 29.58], [-0.31, 6.12, 49.51], [2.83, 7.16, 49.07], [1.79, 5.06, 47.08], [0.74, 8.22, 47.08], [-0.32, 6.11, 47.13], [2.84, 7.16, 45.09], [-6.62, 4.01, 44.52], [2.84, 7.17, 42.25], [-0.31, 6.11, 41.69], [0.74, 8.22, 39.72], [1.79, 5.06, 39.72], [2.84, 7.17, 39.71], [-0.32, 6.11, 37.74], [2.84, 7.17, 37.18], [-0.31, 6.12, 34.91], [2.84, 7.17, 34.34], [1.76, 5.05, 32.37], [0.78, 8.22, 32.45], [-0.31, 6.15, 32.47], [2.87, 7.42, 30.45], [-6.35, 3.88, 29.63], [-2.41, 1.92, 49.51], [0.73, 2.95, 49.07], [-0.32, 0.86, 47.08], [-1.37, 4.01, 47.08], [-2.42, 1.91, 47.13], [0.74, 2.96, 45.09], [-4.52, 8.22, 44.52], [0.74, 2.96, 42.25], [-2.41, 1.91, 41.69], [-1.37, 4.01, 39.72], [-0.31, 0.86, 39.72], [0.74, 2.96, 39.71], [-2.42, 1.91, 37.74], [0.74, 2.96, 37.18], [-2.42, 1.91, 34.91], [0.74, 2.96, 34.34], [-0.27, 0.91, 32.39], [-1.41, 4.1, 32.39], [-2.39, 1.96, 32.5], [0.56, 3.17, 30.43], [-4.99, 7.55, 29.75]], "largest_force_eV_per_A": 0.074}, "notes_on_the_results": {"warnings": ["Spin–orbit coupling may close or invert PbS's gap, so its edges may be out by a few tenths of an eV.", "In the slab of Ca₄P₂O, the elements' potentials have shifted from the bulk's by amounts that differ by 0.27 eV, and their mean places its edges.", "The comparison with measurements had no search of the whole zone, and took every spin–orbit shift from r²SCAN, so it doesn't test how the edges of PbS are found here."]}, "run_times": ["structure search with the learned potential PET-MAD and D3 (164 atoms): 246 s on 16 vCPUs (AMD EPYC).", "r²SCAN+rVV10 potentials and edges of a bulk crystal in our DFT code, 2 runs (2 to 7 atoms): 5 s each on 16 vCPUs (AMD EPYC).", "HSE06 band edges of a bulk crystal in our DFT code, 2 runs (2 to 7 atoms): 6 to 8 s each on 16 vCPUs (AMD EPYC).", "r²SCAN+rVV10 relaxation of a slab in our DFT code, 3 runs (80 to 164 atoms): 26 to 331 s each on 16 vCPUs (AMD EPYC, Intel Xeon).", "r²SCAN+rVV10 single point of a slab in our DFT code, 3 runs (80 to 164 atoms): 14 to 106 s each on 16 vCPUs (AMD EPYC).", "HSE06 band edges of PbS, at listed points and over the zone, in our DFT code (2 atoms): 9 s on 16 vCPUs (AMD EPYC).", "HSE06 band edges of PbS over the zone, without and with spin–orbit coupling, each started from r²SCAN, in our DFT code (2 atoms): 54 s on 16 vCPUs (Intel Xeon).", "HSE06 band edges of Ca₄P₂O, at listed points and over the zone, in our DFT code (7 atoms): 11 s on 16 vCPUs (AMD EPYC)."]}